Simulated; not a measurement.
{"formula": "Pt11Ga5", "space_group": "P2/m", "property": "plasma frequency and Fermi velocity", "method": {"name": "r²SCAN", "program": "The DFT code and BoltzTraP2 26.3.1", "known_error": "In our tests on 28 metals, its plasma frequencies missed the measured ones by 13% in the median and were mostly too high, most of all in the magnets Fe and FeSn, at 1.7 and 2.6 times the measured."}, "notes": ["BoltzTraP2 interpolated the bands from 630 irreducible k-points. The sums over the Fermi surface are at 300 K, without spin–orbit coupling. The plasma frequency is Drude's, unscreened. All electrons are taken to have one mean free path λ, which isn't calculated. Correlations that make electrons heavier are left out."], "structure": {"cell": {"a": 5.52, "b": 3.915, "c": 11.048, "beta": 92.12}, "sites": [["Pt", "1a", 0, 0, 0], ["Pt", "1c", 0, 0, 0.5], ["Pt", "1d", 0.5, 0, 0], ["Pt", "2m", 0.0399, 0, 0.2474], ["Pt", "2m", 0.4658, 0, 0.733], ["Pt", "2n", 0.2524, 0.5, 0.8739], ["Pt", "2n", 0.2875, 0.5, 0.3966], ["Ga", "1g", 0.5, 0, 0.5], ["Ga", "2n", 0.1945, 0.5, 0.6396], ["Ga", "2n", 0.2609, 0.5, 0.1232]], "relaxed_in": "r²SCAN", "starting_structure": "a guess, made by putting other elements into another crystal's structure, and relaxing or resizing it with learned potentials"}, "values": {"plasma_frequency_eV": 1.94, "rms_fermi_velocity_1e5_m_per_s": 2.31, "resistivity_times_mean_free_path_1e-16_ohm_m2": 33.3, "lowest_plasma_frequency_eV": 1.69, "highest_plasma_frequency_eV": 2.16, "resistivity_times_mean_free_path_along_best_axis_1e-16_ohm_m2": 28.2, "resistivity_times_mean_free_path_along_worst_axis_1e-16_ohm_m2": 44.9}, "ground_state": {"method": "r²SCAN", "program": "dft", "energy_above_hull_meV_per_atom": 10, "magnetic_order": "none"}, "notes_on_the_results": {"notes": ["The plasma frequency is 2.16 eV along b, 1.94 at 5° from the normal to the bc plane and 1.69 at 5° from c, with a root mean square of 1.94. On their own k-mesh, these sums have 0.40 states per eV and atom at the Fermi level.", "The resistivity times λ is 28.2 × 10⁻¹⁶ Ω m² along b, 30.9 at 12° from the normal to the bc plane and 44.9 at 12° from c, with a harmonic mean of 33.3."]}, "run_times": {"this_property": ["r²SCAN single point with band energies, 5 runs (16 atoms, 180 k-points): from 25 s (bands at 86 k-points) to 56 s (bands at 320 k-points) on 16 vCPUs (Intel Xeon), summing to 3.6 min.", "BoltzTraP2, band interpolation and Boltzmann transport, 3 runs (16 atoms, 6 bands): from 3 s (86 irreducible k-points) to 4 s (630 irreducible k-points) on 4 vCPUs (AMD EPYC), summing to 10 s.", "Together these used 58 vCPU-minutes."]}}